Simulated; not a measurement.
{"series": "added HX (0.8 per nm², or 1/3 for each (1×1) cell of the unreconstructed face), on bare monoclinic ZrO₂(-111)", "what_changes": "the halogen X", "about": "These values are gathered from the members' own records, and the series may have further members that aren't given here. A pair of members is compared in the methods that have both. The methods disagree on it if two put it in opposite orders, each by more than any stated margin, and it's otherwise too close to tell if one is within that margin. Signs are counted likewise. A percentage is null where the mean size is within the margin. Agreement between methods doesn't show that they're right.", "quantities": [{"quantity": "the mean energy of HX(g) → HX(surface, split or whole), in eV", "methods_and_checks": ["r²SCAN+rVV10, on the lowest structures that a search on learned potentials and DFT's relaxations found. A mean or a change counts from the starting surface. RPBE, rev-vdW-DF2 and HSE06 are single points on the r²SCAN+rVV10 structures and lattice, and of those only rev-vdW-DF2 has dispersion. The cell keeps the untreated lattice, so a modified layer can be strained. Energies have no zero-point, thermal or spin–orbit terms, and none is a barrier. These values haven't been checked against measurements."], "members": [{"member": "F", "note": "The added atoms lie on the surface, and break none of its back bonds. Still whole: 0 of the 1 HF.", "r²SCAN+rVV10": -2.18, "RPBE": -1.34, "rev-vdW-DF2": -1.9, "HSE06": -1.78}, {"member": "Cl", "note": "The added atoms lie on the surface, and break none of its back bonds. Still whole: 0 of the 1 HCl.", "r²SCAN+rVV10": -2.16, "RPBE": -1.17, "rev-vdW-DF2": -1.88, "HSE06": -1.78}, {"member": "Br", "note": "The added atoms lie on the surface, and break none of its back bonds. Still whole: 0 of the 1 HBr.", "r²SCAN+rVV10": -2.25, "RPBE": -1.23, "rev-vdW-DF2": -1.95, "HSE06": -1.87}], "agreement": {"margin": 0.03, "all methods": {"on_each_member's_sign": {"agree": 3, "disagree": 0}, "on_each_pair's_order": {"agree": 1, "disagree": 1, "too_close_to_tell": 1}}, "RPBE against r²SCAN+rVV10": {"on_each_member's_sign": {"agree": 3, "disagree": 0}, "on_each_pair's_order": {"agree": 1, "disagree": 1, "too_close_to_tell": 1}, "mean_difference": 0.95, "mean_absolute_difference_as_percent_of_the_mean_size": 43.2, "mean_absolute_difference_in_changes_between_members_as_percent_of_their_mean_size": 200.0}, "rev-vdW-DF2 against r²SCAN+rVV10": {"on_each_member's_sign": {"agree": 3, "disagree": 0}, "on_each_pair's_order": {"agree": 2, "disagree": 0, "too_close_to_tell": 1}, "mean_difference": 0.287, "mean_absolute_difference_as_percent_of_the_mean_size": 13.1, "mean_absolute_difference_in_changes_between_members_as_percent_of_their_mean_size": 22.2}, "HSE06 against r²SCAN+rVV10": {"on_each_member's_sign": {"agree": 3, "disagree": 0}, "on_each_pair's_order": {"agree": 2, "disagree": 0, "too_close_to_tell": 1}, "mean_difference": 0.387, "mean_absolute_difference_as_percent_of_the_mean_size": 17.6, "mean_absolute_difference_in_changes_between_members_as_percent_of_their_mean_size": 22.2}}}, {"quantity": "the rise of the vacuum level over the slab's inside, in eV", "methods_and_checks": ["r²SCAN+rVV10, on the lowest structures that a search on learned potentials and DFT's relaxations found. A mean or a change counts from the starting surface. RPBE, rev-vdW-DF2 and HSE06 are single points on the r²SCAN+rVV10 structures and lattice, and of those only rev-vdW-DF2 has dispersion. The cell keeps the untreated lattice, so a modified layer can be strained. Energies have no zero-point, thermal or spin–orbit terms, and none is a barrier. These values haven't been checked against measurements."], "members": [{"member": "F", "r²SCAN+rVV10": -0.09, "RPBE": -0.07, "rev-vdW-DF2": -0.09, "HSE06": -0.09}, {"member": "Cl", "r²SCAN+rVV10": 0.11, "RPBE": 0.13, "rev-vdW-DF2": 0.1, "HSE06": 0.11}, {"member": "Br", "r²SCAN+rVV10": 0.18, "RPBE": 0.2, "rev-vdW-DF2": 0.16, "HSE06": 0.18}], "agreement": {"margin": 0.03, "all methods": {"on_each_member's_sign": {"agree": 3, "disagree": 0}, "on_each_pair's_order": {"agree": 3, "disagree": 0}}, "RPBE against r²SCAN+rVV10": {"on_each_member's_sign": {"agree": 3, "disagree": 0}, "on_each_pair's_order": {"agree": 3, "disagree": 0}, "mean_difference": 0.02, "mean_absolute_difference_as_percent_of_the_mean_size": 15.8, "mean_absolute_difference_in_changes_between_members_as_percent_of_their_mean_size": 0.0}, "rev-vdW-DF2 against r²SCAN+rVV10": {"on_each_member's_sign": {"agree": 3, "disagree": 0}, "on_each_pair's_order": {"agree": 3, "disagree": 0}, "mean_difference": -0.01, "mean_absolute_difference_as_percent_of_the_mean_size": 7.9, "mean_absolute_difference_in_changes_between_members_as_percent_of_their_mean_size": 7.4}, "HSE06 against r²SCAN+rVV10": {"on_each_member's_sign": {"agree": 3, "disagree": 0}, "on_each_pair's_order": {"agree": 3, "disagree": 0}, "mean_difference": 0.0, "mean_absolute_difference_as_percent_of_the_mean_size": 0.0, "mean_absolute_difference_in_changes_between_members_as_percent_of_their_mean_size": 0.0}}}]}